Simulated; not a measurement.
{"material": "I4/mcm Hf₂Si(101) on P6₃/mmc GaSe(0001)", "family": "metals on semiconductors and insulators", "design": {"substrate": "GaSe P6_3/mmc", "film": "Hf2Si", "fit": 1}, "method": "One abrupt interface between two stoichiometric slabs in vacuum, at 0 K, with the film strained to the substrate. Indices are on the axes of each space group's standard setting. Each crystal was relaxed beforehand in r²SCAN+rVV10 in VASP. The learned potential PET-MAD ranked its faces and endings, and with D3 chose the arrangement, and but for magnetic metals and some other magnets set the film's thinning and inner displacements and each slab's far face, which DFT holds as they are. r²SCAN+rVV10 in our DFT code (PAW, 480 eV, dipole correction) relaxed up to 6 Å on each side of the interface, and the same atoms of each slab alone, for up to three pairs of endings. The values are those of the pair with the highest work of separation less the cost of its two cuts, which is the potential's less what the bare slabs gain in DFT. Band edges are those of the unstrained bulk crystals in HSE06, plus any spin–orbit shift from r²SCAN in VASP, lined up by the atoms' potentials in each slab's middle, and followed to the interface along any field there.", "check_against_measurements": {"summary": "The barriers were compared with published measurements on 249 pairs, whatever face was measured and with a pair's two barriers related by its measured gap, and were 0.45 eV off for electrons and 0.53 for holes (root mean square), with the largest misses on wide gaps. Their differences between two substrates under one metal beat predicting none, though for electrons only narrowly without the gaps of over 5 eV, but those between two metals on one substrate didn't: they were 0.44 eV off against 0.38, though 70% of those measured at 0.2 eV or more had the right sign. The works were compared with those of 62 pairs, mostly from liquid drops on ceramics or glass and then raised by 28% (the median by which the solid metals' calculated surface energies exceed their liquids' measured surface tensions), and were 0.76 J/m² too high on average, most of all on nitrides, SiC and diamond, and their differences were worse than predicting none (1.04 against 0.54 J/m²). The dipole is unchecked. Where two metals' barriers were calculated to differ by 0.65 eV or more, the measured difference was typically a third of that, so a ranking of metals is the calculation's, and may not hold in real contacts. The 25 electron barriers that were calculated at 0.6 eV or less, with 1.5 eV or more for holes, were 0.5 eV too low on average. About a fifth of the library was added after this comparison: most of its magnets, ordered alloys and semimetals, every crystal of over 24 atoms, and those with Pr, Nd or a noble gas. Eleven electron barriers with those metals, seven of them Cr's, were then 0.77 eV off, or 0.43 without Cr on BN, which was 2.2 eV too low. Three more were stopped unfinished.", "properties": {"electron barrier": {"bar": "missed, with an error in a change of substrate of 0.63 eV, against a bar of 0.40 and 1.31 for predicting no change", "least_change_taken_as_resolved": "0.65 eV"}, "hole barrier": {"bar": "missed, with an error in a change of substrate of 0.80 eV, against a bar of 0.40 and 1.71 for predicting no change", "least_change_taken_as_resolved": "0.8 eV"}}, "failed": {"a barrier's change between two metals on one substrate": "an error of 0.44 eV, against a bar of 0.40 and 0.38 for predicting no change", "work of separation": "an error in a change of 1.04 J/m², against a bar of 0.45 and 0.54 for predicting no change"}}, "known_limit": "Against measurements of liquid metals on crystals with a gap, this method's works of separation did worse than predicting no change. They are those of ideal, clean faces, and can be many times the measured ones, above all on diamond, SiC and nitrides.", "warnings": ["Nothing tests how far the two crystals would react in time, or whether this interface could be grown. Other faces, endings or oxygen contents can give very different values."], "substrate": {"formula": "GaSe", "space_group": "P6_3/mmc", "lattice_lengths_A": [3.757, 3.757, 16.024], "face": "(0001)", "cells_in_the_ending": 1, "outer_planes_before_relaxing": "Se, Ga at 1.2 Å", "on_the_relaxed_bare_face": "each element's outermost atom lies at a depth of 0.0 Å for Se and 1.2 Å for Ga", "hse06_gap_eV": 1.79, "r2scan_rvv10_gap_without_spin_orbit_coupling_eV": 1.41, "spin_orbit_coupling_included": true, "bare_ionisation_energy_eV": 5.44, "bare_electron_affinity_eV": 3.64}, "film": {"formula": "Hf2Si", "space_group": "I4/mcm", "lattice_lengths_A": [6.538, 6.538, 5.157], "face": "(101)", "cells_in_the_ending": 1, "outer_planes_before_relaxing": "Hf, Si at 0.4 Å, Hf at 0.8 Å, Hf at 2.0 Å", "on_the_relaxed_bare_face": "each element's outermost atom lies at a depth of 0.0 Å for Hf and 0.2 Å for Si", "note": "The lattice lengths are the unstrained crystal's, and the bare levels the strained film's.", "bare_work_function_eV": 3.49}, "fit": "5 cells of Hf₂Si(101) on 11 of GaSe(0001), with [010] along [1-100], in 134.5 Å² and 222 atoms; the film is strained by −0.4% and −0.7% in the plane and +0.4% along its normal", "values": {"electron_barrier_eV": 0.42, "hole_barrier_eV": 1.38, "work_of_separation_J_per_m2": 0.76, "shortest_distance_across_A": 2.71, "interface_dipole_eV": -0.57}, "standard_errors": {}, "definitions": {"electron_barrier_eV": "The substrate's conduction edge less the Fermi level.", "hole_barrier_eV": "The Fermi level less the substrate's valence edge.", "work_of_separation_J_per_m2": "The energy to part the interface into two relaxed slabs, with the film still strained.", "shortest_distance_across_A": "The shortest distance between an atom of the substrate and one of the film.", "interface_dipole_eV": "How far joining raises the film's levels against the substrate's, from where a common vacuum level puts them."}, "search": ["the learned potential PET-MAD, with D3's dispersion, relaxed 32 placings, and has a work of separation of 0.92 J/m² for this one", "GaSe ends, before relaxing and in one cell of its face, in Se, Ga at 1.2 Å", "Hf₂Si ends, before relaxing and in one cell of its face, in Hf, Si at 0.4 Å, Hf at 0.8 Å, Hf at 2.0 Å"], "other_endings": [], "bonding": "shortest distance across 2.71 Å (Hf–Se, the film's atom first); contacts within 1.17 times their covalent radii and 0.7 Å of both atoms' shortest: Hf–Se 7.4 per nm² at 2.71–3.16 Å", "structure": {"cell_A": [[0.0, 6.508, 0.0], [-20.666, -3.254, 0.0], [0.0, 0.0, 48.0]], "symbols": "Se Ga Ga Se Se Ga Ga Se Se Ga Ga Se Se Ga Ga Se Se Ga Ga Se Se Ga Ga Se Se Ga Ga Se Se Ga Ga Se Se Ga Ga Se Se Ga Ga Se Se Ga Ga Se Se Ga Ga Se Se Ga Ga Se Se Ga Ga Se Se Ga Ga Se Se Ga Ga Se Se Ga Ga Se Se Ga Ga Se Se Ga Ga Se Se Ga Ga Se Se Ga Ga Se Se Ga Ga Se Se Ga Ga Se Se Ga Ga Se Se Ga Ga Se Se Ga Ga Se Se Ga Ga Se Se Ga Ga Se Se Ga Ga Se Se Ga Ga Se Se Ga Ga Se Se Ga Ga Se Se Ga Ga Se Hf Si Hf Hf Si Hf Hf Si Hf Hf Si Hf Hf Si Hf Hf Si Hf Hf Si Hf Hf Si Hf Hf Si Hf Hf Si Hf Hf Si Hf Hf Si Hf Hf Si Hf Hf Si Hf Hf Si Hf Hf Si Hf Hf Si Hf Hf Si Hf Hf Si Hf Hf Si Hf Hf Si Hf Hf Si Hf Hf Si Hf Hf Si Hf Hf Si Hf Hf Si Hf Hf Si Hf Hf Si Hf Hf Si Hf Hf Si Hf", "substrate_atoms": 132, "positions_from_the_learned_potential_A": [[-18.79, 2.17, 7.0], [-16.91, 1.09, 8.17], [-16.91, 1.08, 10.61], [-18.79, 2.17, 11.77], [-16.91, 1.08, 15.03], [-18.79, 2.17, 16.19], [-18.79, 2.17, 18.62], [-16.91, 1.08, 19.78], [-18.79, 2.17, 23.04], [-16.92, 1.07, 24.19], [-17.0, 1.03, 26.65], [-18.86, 2.13, 27.88], [-15.03, 2.17, 7.0], [-13.15, 1.09, 8.17], [-13.15, 1.08, 10.61], [-15.03, 2.17, 11.77], [-13.15, 1.08, 15.03], [-15.03, 2.17, 16.19], [-15.03, 2.17, 18.62], [-13.15, 1.08, 19.78], [-15.03, 2.17, 23.04], [-13.15, 1.09, 24.17], [-13.06, 1.06, 26.61], [-15.05, 2.17, 27.69], [-16.91, -1.08, 7.0], [-15.03, -2.17, 8.17], [-15.03, -2.17, 10.61], [-16.91, -1.08, 11.77], [-15.03, -2.17, 15.03], [-16.91, -1.08, 16.19], [-16.91, -1.08, 18.62], [-15.03, -2.17, 19.78], [-16.91, -1.08, 23.04], [-15.03, -2.15, 24.19], [-15.01, -2.08, 26.68], [-16.87, -1.05, 28.01], [-11.27, 2.17, 7.0], [-9.4, 1.09, 8.17], [-9.39, 1.08, 10.61], [-11.27, 2.17, 11.77], [-9.39, 1.08, 15.03], [-11.27, 2.17, 16.19], [-11.27, 2.17, 18.62], [-9.39, 1.08, 19.78], [-11.27, 2.17, 23.04], [-9.42, 1.08, 24.22], [-9.5, 1.04, 26.72], [-11.35, 2.16, 28.02], [-13.15, -1.08, 7.0], [-11.27, 4.34, 8.17], [-11.27, 4.34, 10.61], [-13.15, -1.08, 11.77], [-11.27, 4.34, 15.03], [-13.15, -1.08, 16.19], [-13.15, -1.08, 18.62], [-11.27, 4.34, 19.78], [-13.15, -1.08, 23.04], [-11.25, 4.33, 24.18], [-11.16, 4.26, 26.66], [-13.0, -1.11, 27.8], [-7.52, 2.17, 7.0], [-5.64, 1.09, 8.17], [-5.64, 1.08, 10.61], [-7.52, 2.17, 11.77], [-5.64, 1.08, 15.03], [-7.52, 2.17, 16.19], [-7.52, 2.17, 18.62], [-5.64, 1.08, 19.78], [-7.52, 2.17, 23.04], [-5.62, 1.09, 24.17], [-5.54, 1.03, 26.61], [-7.5, 2.16, 27.68], [-9.39, -1.08, 7.0], [-7.52, 4.34, 8.17], [-7.51, 4.34, 10.61], [-9.39, -1.08, 11.77], [-7.52, 4.34, 15.03], [-9.39, -1.08, 16.19], [-9.39, -1.08, 18.62], [-7.52, 4.34, 19.78], [-9.39, -1.08, 23.04], [-7.53, 4.35, 24.17], [-7.52, 4.4, 26.64], [-9.36, -1.04, 28.07], [-3.76, 2.17, 7.0], [-1.88, 1.09, 8.17], [-1.88, 1.08, 10.61], [-3.76, 2.17, 11.77], [-1.88, 1.08, 15.03], [-3.76, 2.17, 16.19], [-3.76, 2.17, 18.62], [-1.88, 1.08, 19.78], [-3.76, 2.17, 23.04], [-1.89, 1.09, 24.2], [-1.94, 1.11, 26.68], [-3.78, 2.18, 27.97], [-5.64, 5.43, 7.0], [-3.76, 4.34, 8.17], [-3.76, 4.34, 10.61], [-5.64, 5.42, 11.77], [-3.76, 4.34, 15.03], [-5.64, 5.42, 16.19], [-5.64, 5.42, 18.62], [-3.76, 4.34, 19.78], [-5.64, 5.42, 23.04], [-3.76, 4.32, 24.16], [-3.78, 4.28, 26.6], [-5.6, 5.39, 27.79], [-0.0, 2.17, 7.0], [-18.79, -2.17, 8.17], [-18.79, -2.17, 10.61], [0.0, 2.17, 11.77], [-18.79, -2.17, 15.03], [0.0, 2.17, 16.19], [0.0, 2.17, 18.62], [-18.79, -2.17, 19.78], [0.0, 2.17, 23.04], [-18.77, -2.17, 24.18], [-18.67, -2.25, 26.65], [-20.59, -1.12, 27.74], [-1.88, 5.43, 7.0], [-0.0, 4.34, 8.17], [-20.67, 1.08, 10.61], [-1.88, 5.42, 11.77], [0.0, 4.34, 15.03], [-1.88, 5.42, 16.19], [-1.88, 5.42, 18.62], [0.0, 4.34, 19.78], [-1.88, 5.42, 23.04], [-0.01, 4.34, 24.16], [-20.62, 1.08, 26.59], [-1.9, 5.42, 27.81], [-8.47, 1.01, 41.0], [-14.22, -0.09, 40.86], [-11.75, 0.99, 40.29], [-10.1, -1.06, 39.13], [-7.55, -0.04, 38.69], [-13.26, -1.06, 38.36], [-11.69, 0.99, 37.06], [-9.14, -0.03, 36.69], [-10.73, 4.24, 36.29], [-13.26, -1.05, 35.03], [-10.72, -0.03, 34.65], [-8.19, -1.06, 34.29], [-10.75, 4.25, 32.98], [-12.34, -0.03, 32.6], [-9.77, 0.96, 32.22], [-8.16, -1.09, 30.95], [-13.91, -0.02, 30.62], [-11.42, -1.09, 30.24], [-4.34, 4.27, 41.0], [-10.09, 3.16, 40.86], [-7.62, 4.25, 40.29], [-5.96, 2.2, 39.13], [-3.41, 3.21, 38.69], [-9.13, 2.2, 38.36], [-7.55, 4.25, 37.06], [-5.01, 3.22, 36.69], [-6.6, 0.98, 36.29], [-9.14, 2.21, 35.05], [-6.59, 3.23, 34.66], [-4.05, 2.2, 34.28], [-6.62, 0.98, 33.05], [-8.21, 3.24, 32.64], [-5.63, 4.22, 32.21], [-4.0, 2.15, 30.89], [-9.74, 3.21, 30.64], [-7.24, 2.14, 30.36], [-0.2, 1.01, 41.0], [-5.96, -0.09, 40.86], [-3.49, 0.99, 40.29], [-1.83, 5.45, 39.13], [-19.95, 3.21, 38.69], [-4.99, 5.45, 38.36], [-3.42, 0.99, 37.06], [-0.88, -0.03, 36.69], [-2.46, 4.24, 36.29], [-5.0, 5.46, 35.04], [-2.46, -0.02, 34.65], [-20.59, 2.2, 34.28], [-2.48, 4.25, 33.01], [-4.08, -0.02, 32.62], [-1.5, 0.96, 32.2], [-20.51, 2.16, 30.99], [-5.64, -0.03, 30.63], [-3.11, 5.42, 30.3], [-16.74, 1.01, 41.0], [-1.82, 3.16, 40.86], [-20.02, 0.99, 40.29], [-18.36, -1.06, 39.13], [-15.81, -0.04, 38.69], [-0.86, 2.2, 38.36], [-19.95, 0.99, 37.06], [-17.41, -0.03, 36.69], [-19.0, -2.27, 36.29], [-0.87, 2.2, 35.04], [-18.99, -0.03, 34.66], [-16.46, -1.05, 34.29], [-19.02, -2.27, 33.02], [-20.61, -0.03, 32.63], [-18.02, 0.96, 32.22], [-16.42, -1.1, 30.92], [-1.49, 3.24, 30.62], [-19.67, -1.11, 30.33], [-12.6, 4.27, 41.0], [-18.36, 3.16, 40.86], [-15.89, -2.26, 40.29], [-14.23, 2.2, 39.13], [-11.68, 3.21, 38.69], [-17.39, 2.2, 38.36], [-15.82, -2.26, 37.06], [-13.27, 3.22, 36.69], [-14.86, 0.98, 36.29], [-17.4, 2.2, 35.05], [-14.85, 3.23, 34.65], [-12.32, 2.2, 34.27], [-14.88, 0.98, 33.04], [-16.47, 3.24, 32.63], [-13.89, 4.21, 32.2], [-12.24, 2.15, 30.91], [-18.0, 3.22, 30.63], [-15.48, 2.15, 30.35]], "relaxed_positions_A": [[-18.79, 2.17, 7.0], [-16.91, 1.09, 8.17], [-16.91, 1.08, 10.61], [-18.79, 2.17, 11.77], [-16.91, 1.08, 15.03], [-18.79, 2.17, 16.19], [-18.79, 2.17, 18.62], [-16.91, 1.08, 19.78], [-18.79, 2.17, 23.04], [-16.91, 1.08, 24.2], [-17.01, 1.01, 26.65], [-18.87, 2.12, 27.89], [-15.03, 2.17, 7.0], [-13.15, 1.09, 8.17], [-13.15, 1.08, 10.61], [-15.03, 2.17, 11.77], [-13.15, 1.08, 15.03], [-15.03, 2.17, 16.19], [-15.03, 2.17, 18.62], [-13.15, 1.08, 19.78], [-15.03, 2.17, 23.04], [-13.15, 1.08, 24.18], [-13.04, 1.04, 26.61], [-15.04, 2.14, 27.67], [-16.91, -1.08, 7.0], [-15.03, -2.17, 8.17], [-15.03, -2.17, 10.61], [-16.91, -1.08, 11.77], [-15.03, -2.17, 15.03], [-16.91, -1.08, 16.19], [-16.91, -1.08, 18.62], [-15.03, -2.17, 19.78], [-16.91, -1.08, 23.04], [-15.03, -2.16, 24.21], [-15.0, -2.11, 26.67], [-16.86, -1.06, 28.02], [-11.27, 2.17, 7.0], [-9.4, 1.09, 8.17], [-9.39, 1.08, 10.61], [-11.27, 2.17, 11.77], [-9.39, 1.08, 15.03], [-11.27, 2.17, 16.19], [-11.27, 2.17, 18.62], [-9.39, 1.08, 19.78], [-11.27, 2.17, 23.04], [-9.41, 1.08, 24.23], [-9.54, 1.03, 26.71], [-11.36, 2.16, 28.02], [-13.15, -1.08, 7.0], [-11.27, 4.34, 8.17], [-11.27, 4.34, 10.61], [-13.15, -1.08, 11.77], [-11.27, 4.34, 15.03], [-13.15, -1.08, 16.19], [-13.15, -1.08, 18.62], [-11.27, 4.34, 19.78], [-13.15, -1.08, 23.04], [-11.26, 4.33, 24.2], [-11.15, 4.26, 26.66], [-13.0, -1.1, 27.81], [-7.52, 2.17, 7.0], [-5.64, 1.09, 8.17], [-5.64, 1.08, 10.61], [-7.52, 2.17, 11.77], [-5.64, 1.08, 15.03], [-7.52, 2.17, 16.19], [-7.52, 2.17, 18.62], [-5.64, 1.08, 19.78], [-7.52, 2.17, 23.04], [-5.63, 1.09, 24.19], [-5.54, 1.02, 26.62], [-7.51, 2.14, 27.66], [-9.39, -1.08, 7.0], [-7.52, 4.34, 8.17], [-7.51, 4.34, 10.61], [-9.39, -1.08, 11.77], [-7.52, 4.34, 15.03], [-9.39, -1.08, 16.19], [-9.39, -1.08, 18.62], [-7.52, 4.34, 19.78], [-9.39, -1.08, 23.04], [-7.53, 4.35, 24.19], [-7.52, 4.4, 26.64], [-9.35, -1.03, 28.06], [-3.76, 2.17, 7.0], [-1.88, 1.09, 8.17], [-1.88, 1.08, 10.61], [-3.76, 2.17, 11.77], [-1.88, 1.08, 15.03], [-3.76, 2.17, 16.19], [-3.76, 2.17, 18.62], [-1.88, 1.08, 19.78], [-3.76, 2.17, 23.04], [-1.89, 1.09, 24.2], [-1.96, 1.08, 26.66], [-3.78, 2.17, 27.98], [-5.64, 5.43, 7.0], [-3.76, 4.34, 8.17], [-3.76, 4.34, 10.61], [-5.64, 5.42, 11.77], [-3.76, 4.34, 15.03], [-5.64, 5.42, 16.19], [-5.64, 5.42, 18.62], [-3.76, 4.34, 19.78], [-5.64, 5.42, 23.04], [-3.75, 4.32, 24.18], [-3.8, 4.25, 26.59], [-5.6, 5.39, 27.81], [-0.0, 2.17, 7.0], [-18.79, -2.17, 8.17], [-18.79, -2.17, 10.61], [0.0, 2.17, 11.77], [-18.79, -2.17, 15.03], [0.0, 2.17, 16.19], [0.0, 2.17, 18.62], [-18.79, -2.17, 19.78], [0.0, 2.17, 23.04], [-18.76, -2.17, 24.2], [-18.66, -2.26, 26.65], [-20.6, -1.14, 27.73], [-1.88, 5.43, 7.0], [-0.0, 4.34, 8.17], [-20.67, 1.08, 10.61], [-1.88, 5.42, 11.77], [0.0, 4.34, 15.03], [-1.88, 5.42, 16.19], [-1.88, 5.42, 18.62], [0.0, 4.34, 19.78], [-1.88, 5.42, 23.04], [-0.01, 4.34, 24.17], [-20.63, 1.06, 26.59], [-1.91, 5.4, 27.78], [-8.47, 1.01, 41.02], [-14.22, -0.09, 40.88], [-11.75, 0.99, 40.32], [-10.09, -1.06, 39.15], [-7.54, -0.04, 38.72], [-13.26, -1.06, 38.38], [-11.68, 0.99, 37.09], [-9.14, -0.03, 36.72], [-10.73, 4.24, 36.32], [-13.26, -1.05, 35.04], [-10.74, -0.03, 34.67], [-8.19, -1.05, 34.31], [-10.76, 4.26, 32.99], [-12.35, -0.01, 32.63], [-9.77, 0.98, 32.26], [-8.17, -1.08, 30.99], [-13.94, -0.01, 30.65], [-11.4, -1.05, 30.27], [-4.33, 4.27, 41.02], [-10.09, 3.16, 40.88], [-7.62, 4.25, 40.32], [-5.96, 2.2, 39.15], [-3.41, 3.21, 38.72], [-9.12, 2.2, 38.38], [-7.55, 4.24, 37.09], [-5.0, 3.22, 36.72], [-6.59, 0.98, 36.32], [-9.13, 2.2, 35.05], [-6.6, 3.24, 34.68], [-4.05, 2.2, 34.31], [-6.63, 1.0, 33.05], [-8.21, 3.25, 32.66], [-5.64, 4.22, 32.24], [-4.01, 2.15, 30.93], [-9.73, 3.21, 30.66], [-7.21, 2.19, 30.36], [-0.2, 1.01, 41.02], [-5.95, -0.09, 40.88], [-3.48, 0.99, 40.32], [-1.83, 5.45, 39.15], [-19.94, 3.21, 38.72], [-4.99, 5.45, 38.38], [-3.42, 0.99, 37.09], [-0.87, -0.03, 36.72], [-2.46, 4.24, 36.32], [-5.0, 5.46, 35.05], [-2.46, -0.02, 34.67], [-20.59, 2.2, 34.31], [-2.5, 4.26, 33.01], [-4.08, -0.01, 32.64], [-1.51, 0.98, 32.24], [-20.52, 2.16, 31.02], [-5.66, -0.04, 30.66], [-3.06, 5.49, 30.31], [-16.73, 1.01, 41.02], [-1.82, 3.16, 40.88], [-20.02, 0.99, 40.32], [-18.36, -1.06, 39.15], [-15.81, -0.04, 38.72], [-0.86, 2.2, 38.38], [-19.95, 0.99, 37.09], [-17.4, -0.03, 36.72], [-18.99, -2.27, 36.32], [-0.87, 2.2, 35.05], [-19.0, -0.02, 34.68], [-16.45, -1.05, 34.32], [-19.03, -2.25, 33.02], [-20.62, -0.01, 32.65], [-18.03, 0.97, 32.26], [-16.43, -1.09, 30.95], [-1.5, 3.24, 30.64], [-19.65, -1.05, 30.33], [-12.6, 4.27, 41.02], [-18.35, 3.16, 40.88], [-15.88, -2.26, 40.32], [-14.23, 2.2, 39.15], [-11.68, 3.21, 38.72], [-17.39, 2.2, 38.38], [-15.82, -2.26, 37.09], [-13.27, 3.22, 36.72], [-14.86, 0.98, 36.32], [-17.39, 2.2, 35.06], [-14.86, 3.24, 34.67], [-12.32, 2.2, 34.3], [-14.9, 1.0, 33.04], [-16.47, 3.26, 32.66], [-13.9, 4.23, 32.23], [-12.25, 2.15, 30.93], [-18.01, 3.21, 30.67], [-15.45, 2.22, 30.35]], "largest_force_eV_per_A": 0.018}, "run_times": ["structure search with the learned potential PET-MAD and D3 (222 atoms): 255 s on 16 vCPUs (AMD EPYC).", "r²SCAN+rVV10 potentials and edges of a bulk crystal in our DFT code (8 atoms): 7 s on 16 vCPUs (Intel Xeon).", "HSE06 band edges of a bulk crystal in our DFT code (8 atoms): 7 s on 16 vCPUs (AMD EPYC).", "r²SCAN+rVV10 relaxation of a slab in our DFT code (222 atoms): 1,971 s on 60 vCPUs (Intel Xeon).", "r²SCAN+rVV10 single point of a slab in our DFT code (222 atoms): 936 s on 60 vCPUs (Intel Xeon).", "r²SCAN+rVV10 relaxation of a slab in our DFT code, 2 runs (90 to 132 atoms): 359 to 451 s each on 16 vCPUs (AMD EPYC).", "r²SCAN+rVV10 single point of a slab in our DFT code, 2 runs (90 to 132 atoms): 180 to 239 s each on 16 vCPUs (AMD EPYC)."]}